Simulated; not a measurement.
{"series": "Adsorption of AlMe3 on rutile SnO₂(110)", "what_changes": "how the surface is ended", "about": "These values are gathered from the members' own records, and the series may have further members that aren't given here. A pair of members is compared in the methods that have both. The methods disagree on it if two put it in opposite orders, each by more than any stated margin, and it's otherwise too close to tell if one is within that margin. Signs are counted likewise. A percentage is null where the mean size is within the margin. Agreement between methods doesn't show that they're right.", "quantities": [{"quantity": "adsorption energy, in eV", "methods_and_checks": ["Plane-wave PAW DFT, with one adsorbate in a periodic slab's cell. A learned potential proposed the poses, r²SCAN+rVV10 relaxed the best, and the other functionals took its lowest structure, which they relaxed again on metals and left as it was elsewhere, so another form may be lower in them. Each value is for the lowest structure found in which the adsorbate stays whole, counted from the clean slab and the free adsorbate, and is negative for binding. A member that reacted in every start, or in effect in its lowest structure, is missing. Reactions weren't searched for and no barrier was calculated, so a member with no remark on a lower product may be only metastable too. Members can also differ in their cell, as each one's coverage shows, and unlike surfaces in their slab's thickness and in how fully they're ended."], "members": [{"member": "bare rutile SnO₂(110)", "note": "0.8 per nm²; C partly bonded to the surface's Sn at 2.75 Å; counted from the monomer, though its vapour can be largely dimers; the search also met a lower product of a reaction, at -3.92 eV in r²SCAN+rVV10; that product may have a partly filled band, so its energy may depend more than usual on the coverage; its class is unchecked against measurements; its own record has a doubt. ", "r²SCAN+rVV10": -1.3, "rev-vdW-DF2": -1.0, "RPBE-D3": -0.87, "HSE06-D3": -1.33, "ωB97M-V": -1.34}, {"member": "hydroxylated rutile SnO₂(110), with 4.7 terminal OH and 4.7 bridging OH per nm²", "note": "0.8 per nm²; Al bonded to the surface's O at 1.90 Å; counted from the monomer, though its vapour can be largely dimers; the search also met a lower product of a reaction, at -2.02 eV in r²SCAN+rVV10; that product may have a partly filled band, so its energy may depend more than usual on the coverage; its class is unchecked against measurements; its own record has a doubt", "r²SCAN+rVV10": -1.31, "rev-vdW-DF2": -1.05, "RPBE-D3": -0.99, "HSE06-D3": -1.37, "ωB97M-V": -1.31}], "agreement": {"margin": 0.05, "all methods": {"on_each_member's_sign": {"agree": 2, "disagree": 0}, "on_each_pair's_order": {"agree": 0, "disagree": 0, "too_close_to_tell": 1}}, "rev-vdW-DF2 against r²SCAN+rVV10": {"on_each_member's_sign": {"agree": 2, "disagree": 0}, "on_each_pair's_order": {"agree": 0, "disagree": 0, "too_close_to_tell": 1}, "mean_difference": 0.28, "mean_absolute_difference_as_percent_of_the_mean_size": 21.5, "mean_absolute_difference_in_changes_between_members_as_percent_of_their_mean_size": null}, "RPBE-D3 against r²SCAN+rVV10": {"on_each_member's_sign": {"agree": 2, "disagree": 0}, "on_each_pair's_order": {"agree": 0, "disagree": 0, "too_close_to_tell": 1}, "mean_difference": 0.375, "mean_absolute_difference_as_percent_of_the_mean_size": 28.7, "mean_absolute_difference_in_changes_between_members_as_percent_of_their_mean_size": null}, "HSE06-D3 against r²SCAN+rVV10": {"on_each_member's_sign": {"agree": 2, "disagree": 0}, "on_each_pair's_order": {"agree": 0, "disagree": 0, "too_close_to_tell": 1}, "mean_difference": -0.045, "mean_absolute_difference_as_percent_of_the_mean_size": 3.4, "mean_absolute_difference_in_changes_between_members_as_percent_of_their_mean_size": null}, "ωB97M-V against r²SCAN+rVV10": {"on_each_member's_sign": {"agree": 2, "disagree": 0}, "on_each_pair's_order": {"agree": 0, "disagree": 0, "too_close_to_tell": 1}, "mean_difference": -0.02, "mean_absolute_difference_as_percent_of_the_mean_size": 1.5, "mean_absolute_difference_in_changes_between_members_as_percent_of_their_mean_size": null}}}]}